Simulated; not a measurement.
{"material": "Pm-3m LaSn₃(110) on Pca2₁ HfO₂(100)", "family": "metals on semiconductors and insulators", "design": {"substrate": "HfO2 Pca2_1", "film": "LaSn3", "fit": 1}, "method": "One abrupt interface between two stoichiometric slabs in vacuum, at 0 K, with the film strained to the substrate. Indices are on the axes of each space group's standard setting. Each crystal was relaxed beforehand in r²SCAN+rVV10 in VASP. The learned potential PET-MAD ranked its faces and endings, and with D3 chose the arrangement, and but for magnetic metals and some other magnets set the film's thinning and inner displacements and each slab's far face, which DFT holds as they are. r²SCAN+rVV10 in our DFT code (PAW, 480 eV, dipole correction) relaxed up to 6 Å on each side of the interface, and the same atoms of each slab alone, for up to three pairs of endings. The values are those of the pair with the highest work of separation less the cost of its two cuts, which is the potential's less what the bare slabs gain in DFT. Band edges are those of the unstrained bulk crystals in HSE06, plus any spin–orbit shift from r²SCAN in VASP, lined up by the atoms' potentials in each slab's middle, and followed to the interface along any field there.", "check_against_measurements": {"summary": "The barriers were compared with published measurements on 249 pairs, whatever face was measured and with a pair's two barriers related by its measured gap, and were 0.45 eV off for electrons and 0.53 for holes (root mean square), with the largest misses on wide gaps. Their differences between two substrates under one metal beat predicting none, though for electrons only narrowly without the gaps of over 5 eV, but those between two metals on one substrate didn't: they were 0.44 eV off against 0.38, though 70% of those measured at 0.2 eV or more had the right sign. The works were compared with those of 62 pairs, mostly from liquid drops on ceramics or glass and then raised by 28% (the median by which the solid metals' calculated surface energies exceed their liquids' measured surface tensions), and were 0.76 J/m² too high on average, most of all on nitrides, SiC and diamond, and their differences were worse than predicting none (1.04 against 0.54 J/m²). The dipole is unchecked. Where two metals' barriers were calculated to differ by 0.65 eV or more, the measured difference was typically a third of that, so a ranking of metals is the calculation's, and may not hold in real contacts. The 25 electron barriers that were calculated at 0.6 eV or less, with 1.5 eV or more for holes, were 0.5 eV too low on average. About a fifth of the library was added after this comparison: most of its magnets, ordered alloys and semimetals, every crystal of over 24 atoms, and those with Pr, Nd or a noble gas. Eleven electron barriers with those metals, seven of them Cr's, were then 0.77 eV off, or 0.43 without Cr on BN, which was 2.2 eV too low. Three more were stopped unfinished.", "properties": {"electron barrier": {"bar": "missed, with an error in a change of substrate of 0.63 eV, against a bar of 0.40 and 1.31 for predicting no change", "least_change_taken_as_resolved": "0.65 eV"}, "hole barrier": {"bar": "missed, with an error in a change of substrate of 0.80 eV, against a bar of 0.40 and 1.71 for predicting no change", "least_change_taken_as_resolved": "0.8 eV"}}, "failed": {"a barrier's change between two metals on one substrate": "an error of 0.44 eV, against a bar of 0.40 and 0.38 for predicting no change", "work of separation": "an error in a change of 1.04 J/m², against a bar of 0.45 and 0.54 for predicting no change"}}, "known_limit": "Against measurements of liquid metals on crystals with a gap, this method's works of separation did worse than predicting no change. They are those of ideal, clean faces, and can be many times the measured ones, above all on diamond, SiC and nitrides.", "warnings": ["Nothing tests how far the two crystals would react in time, or whether this interface could be grown. Other faces, endings or oxygen contents can give very different values."], "caution": "Some of these results are doubtful; see the notes after them.", "substrate": {"formula": "HfO2", "space_group": "Pca2_1", "lattice_lengths_A": [5.223, 5.015, 5.037], "face": "(100)", "cells_in_the_ending": 1, "outer_planes_before_relaxing": "O, O at 0.5 Å, Hf at 1.1 Å, Hf at 1.4 Å (the cut goes through a plane of O₂, and leaves it partly filled, with O)", "on_the_relaxed_bare_face": "each element's outermost atom lies at a depth of 0.0 Å for O and 0.9 Å for Hf", "hse06_gap_eV": 6.04, "r2scan_rvv10_gap_without_spin_orbit_coupling_eV": 4.95, "spin_orbit_coupling_included": true, "bare_ionisation_energy_eV": 8.8, "bare_electron_affinity_eV": 2.76}, "film": {"formula": "LaSn3", "space_group": "Pm-3m", "lattice_lengths_A": [4.781, 4.781, 4.781], "face": "(110)", "cells_in_the_ending": 1, "outer_planes_before_relaxing": "LaSn, Sn₂ at 1.7 Å", "on_the_relaxed_bare_face": "each element's outermost atom lies at a depth of 0.0 Å for Sn and 0.3 Å for La", "note": "The lattice lengths are the unstrained crystal's, and the bare levels the strained film's.", "bare_work_function_eV": 3.36}, "fit": "3 cells of LaSn₃(110) on 4 of HfO₂(100), with [001] along [010], in 101.0 Å² and 216 atoms; the film is strained by +4.9% and −0.7% in the plane and −1.6% along its normal", "values": {"electron_barrier_eV": 1.37, "hole_barrier_eV": 4.67, "work_of_separation_J_per_m2": 0.95, "shortest_distance_across_A": 2.33, "interface_dipole_eV": -0.77}, "standard_errors": {}, "definitions": {"electron_barrier_eV": "The substrate's conduction edge less the Fermi level.", "hole_barrier_eV": "The Fermi level less the substrate's valence edge.", "work_of_separation_J_per_m2": "The energy to part the interface into two relaxed slabs, with the film still strained.", "shortest_distance_across_A": "The shortest distance between an atom of the substrate and one of the film.", "interface_dipole_eV": "How far joining raises the film's levels against the substrate's, from where a common vacuum level puts them."}, "search": ["the learned potential PET-MAD, with D3's dispersion, relaxed 32 placings of 3 pairs of endings, and has a work of separation of 1.11 J/m² for this one", "HfO₂ ends, before relaxing and in one cell of its face, in O, O at 0.5 Å, Hf at 1.1 Å, Hf at 1.4 Å (the cut goes through a plane of O₂, and leaves it partly filled, with O)", "LaSn₃ ends, before relaxing and in one cell of its face, in LaSn, Sn₂ at 1.7 Å"], "other_endings": ["in the same DFT with LaSn₃ ending in Sn, LaSn at 1.7 Å (the cut goes through a plane of Sn₂, and leaves it partly filled, with Sn), which ranks 0.12 J/m² behind: electron barrier 1.53 eV, hole barrier 4.51 eV, dipole −0.14 eV and work of separation 0.88 J/m², with a bare work function of 4.16 eV for LaSn₃ and La–O nearest across (its joined cell's furthest atom, of O, moved 2.15 Å; less sure, for a rearranged joined cell)", "in the same DFT with LaSn₃ ending in Sn₂, LaSn at 1.7 Å, which ranks 0.45 J/m² behind: electron barrier 1.53 eV, hole barrier 4.51 eV, dipole −0.05 eV and work of separation 0.50 J/m², with a bare work function of 4.25 eV for LaSn₃ and Sn–O nearest across (its joined cell's furthest atom, of O, moved 0.61 Å)"], "bonding": "shortest distance across 2.33 Å (La–O, the film's atom first); contacts within 1.17 times their covalent radii and 0.7 Å of both atoms' shortest: La–O 4.9 per nm² at 2.33–2.67 Å, Sn–Hf 4.0 per nm² at 2.99–3.35 Å", "structure": {"cell_A": [[5.015, 0.0, 0.0], [0.0, 20.148, 0.0], [0.0, 0.0, 44.8]], "symbols": "O O Hf Hf O O O O Hf Hf O O O O Hf Hf O O O O Hf Hf O O O O Hf Hf O O O O Hf Hf O O O O Hf Hf O O O O Hf Hf O O O O Hf Hf O O O O Hf Hf O O O O Hf Hf O O O O Hf Hf O O O O Hf Hf O O O O Hf Hf O O O O Hf Hf O O O O Hf Hf O O O O Hf Hf O O O O Hf Hf O O O O Hf Hf O O O O Hf Hf O O O O Hf Hf O O O O Hf Hf O O O O Hf Hf O O O O Hf Hf O O O O Hf Hf O O O O Hf Hf O O O O Hf Hf O O O O Hf Hf O O Sn Sn La Sn Sn Sn La Sn Sn Sn La Sn Sn Sn La Sn Sn Sn La Sn Sn Sn La Sn Sn Sn La Sn Sn Sn La Sn Sn Sn La Sn Sn Sn La Sn Sn Sn La Sn Sn Sn La Sn", "substrate_atoms": 168, "positions_from_the_learned_potential_A": [[0.01, 3.82, 6.82], [2.46, 1.13, 7.0], [1.2, 2.53, 7.75], [3.79, 20.1, 7.93], [2.72, 3.43, 8.62], [0.08, 1.29, 8.87], [0.11, 3.79, 9.41], [2.74, 0.84, 9.75], [3.82, 2.52, 10.34], [1.18, 20.12, 10.67], [2.18, 3.27, 11.24], [4.83, 1.26, 11.66], [4.82, 3.77, 11.97], [2.15, 0.69, 12.45], [1.17, 2.52, 12.97], [3.85, 0.0, 13.31], [2.87, 3.21, 13.83], [0.2, 1.26, 14.37], [0.2, 3.78, 14.53], [2.87, 0.69, 15.07], [3.85, 2.52, 15.58], [1.17, 0.0, 15.93], [2.15, 3.21, 16.44], [4.81, 1.26, 16.98], [4.81, 3.78, 17.14], [2.15, 0.69, 17.68], [1.17, 2.52, 18.2], [3.85, 0.0, 18.54], [2.87, 3.21, 19.06], [0.21, 1.24, 19.58], [0.24, 3.77, 19.8], [2.85, 0.77, 20.32], [3.91, 2.49, 20.78], [1.2, 20.15, 21.18], [2.5, 3.54, 21.86], [4.96, 1.31, 22.15], [0.05, 3.77, 22.42], [2.35, 0.96, 22.95], [1.34, 2.58, 23.51], [3.92, 0.2, 23.85], [2.64, 3.73, 24.62], [0.08, 1.64, 24.68], [0.01, 8.85, 6.82], [2.46, 6.16, 7.0], [1.2, 7.57, 7.75], [3.79, 4.99, 7.93], [2.72, 8.47, 8.62], [0.08, 6.32, 8.87], [0.11, 8.83, 9.41], [2.74, 5.88, 9.75], [3.82, 7.55, 10.34], [1.18, 5.01, 10.67], [2.18, 8.31, 11.24], [4.83, 6.3, 11.66], [4.82, 8.81, 11.97], [2.15, 5.73, 12.45], [1.17, 7.56, 12.97], [3.85, 5.04, 13.31], [2.87, 8.25, 13.83], [0.2, 6.3, 14.37], [0.2, 8.82, 14.53], [2.87, 5.73, 15.07], [3.85, 7.56, 15.58], [1.17, 5.04, 15.93], [2.15, 8.25, 16.44], [4.81, 6.3, 16.98], [4.81, 8.82, 17.14], [2.15, 5.73, 17.68], [1.17, 7.56, 18.2], [3.85, 5.04, 18.54], [2.87, 8.25, 19.06], [0.18, 6.31, 19.58], [0.17, 8.83, 19.85], [2.83, 5.82, 20.28], [3.76, 7.61, 20.81], [1.15, 5.13, 21.09], [2.16, 8.36, 21.78], [4.77, 6.32, 22.1], [4.82, 8.79, 22.59], [2.07, 5.95, 22.89], [1.0, 7.44, 23.63], [3.68, 4.91, 23.33], [2.39, 8.57, 24.44], [4.81, 5.8, 24.69], [0.01, 13.89, 6.82], [2.46, 11.2, 7.0], [1.2, 12.61, 7.75], [3.79, 10.03, 7.93], [2.72, 13.51, 8.62], [0.08, 11.36, 8.87], [0.11, 13.87, 9.41], [2.74, 10.92, 9.75], [3.82, 12.59, 10.34], [1.18, 10.05, 10.67], [2.18, 13.34, 11.24], [4.83, 11.33, 11.66], [4.82, 13.85, 11.97], [2.15, 10.77, 12.45], [1.17, 12.6, 12.97], [3.85, 10.08, 13.31], [2.87, 13.29, 13.83], [0.2, 11.34, 14.37], [0.2, 13.85, 14.53], [2.87, 10.77, 15.07], [3.85, 12.6, 15.58], [1.17, 10.08, 15.93], [2.15, 13.29, 16.44], [4.81, 11.34, 16.98], [4.81, 13.85, 17.14], [2.15, 10.77, 17.68], [1.17, 12.6, 18.2], [3.85, 10.08, 18.54], [2.87, 13.29, 19.06], [0.16, 11.34, 19.58], [0.16, 13.86, 19.91], [2.8, 10.8, 20.31], [3.78, 12.55, 20.82], [1.14, 10.08, 21.18], [2.18, 13.36, 21.79], [4.83, 11.36, 22.15], [4.88, 13.97, 22.75], [2.18, 10.9, 22.98], [1.16, 12.55, 23.52], [3.72, 9.96, 23.77], [2.53, 13.58, 24.54], [4.83, 11.43, 24.72], [0.01, 18.93, 6.82], [2.46, 16.24, 7.0], [1.2, 17.64, 7.75], [3.79, 15.06, 7.93], [2.72, 18.55, 8.62], [0.08, 16.4, 8.87], [0.11, 18.9, 9.41], [2.74, 15.96, 9.75], [3.82, 17.63, 10.34], [1.18, 15.08, 10.67], [2.18, 18.38, 11.24], [4.83, 16.37, 11.66], [4.82, 18.88, 11.97], [2.15, 15.81, 12.45], [1.17, 17.63, 12.97], [3.85, 15.11, 13.31], [2.87, 18.32, 13.83], [0.2, 16.37, 14.37], [0.2, 18.89, 14.53], [2.87, 15.81, 15.07], [3.85, 17.63, 15.58], [1.17, 15.11, 15.93], [2.15, 18.32, 16.44], [4.81, 16.37, 16.98], [4.81, 18.89, 17.14], [2.15, 15.81, 17.68], [1.17, 17.63, 18.2], [3.85, 15.11, 18.54], [2.87, 18.32, 19.06], [0.18, 16.36, 19.58], [0.19, 18.89, 19.89], [2.82, 15.84, 20.34], [3.83, 17.58, 20.81], [1.16, 15.11, 21.21], [2.29, 18.46, 21.79], [4.97, 16.49, 22.15], [5.0, 19.05, 22.75], [2.29, 15.94, 23.06], [1.27, 17.64, 23.51], [3.8, 15.12, 23.99], [2.66, 18.71, 24.55], [4.86, 16.82, 24.73], [1.35, 10.04, 37.97], [1.34, 6.23, 37.98], [3.86, 8.14, 36.51], [3.85, 11.5, 36.71], [1.35, 6.5, 34.86], [1.35, 9.78, 34.85], [3.86, 11.5, 33.25], [3.86, 8.14, 33.25], [1.35, 9.82, 31.59], [1.35, 6.46, 31.59], [3.85, 8.14, 29.93], [4.12, 11.48, 30.06], [1.42, 6.55, 28.17], [1.45, 9.83, 28.28], [3.95, 11.67, 26.87], [4.35, 8.36, 26.59], [1.35, 3.32, 37.97], [1.34, 19.66, 37.98], [3.86, 1.42, 36.51], [3.85, 4.78, 36.71], [1.35, 19.93, 34.86], [1.35, 3.06, 34.85], [3.86, 4.78, 33.25], [3.86, 1.42, 33.25], [1.35, 3.1, 31.59], [1.35, 19.89, 31.59], [3.8, 1.42, 30.05], [3.94, 4.79, 29.95], [1.21, 19.88, 28.26], [1.33, 3.07, 28.32], [3.88, 4.73, 26.7], [3.62, 1.15, 26.85], [1.35, 16.76, 37.97], [1.34, 12.95, 37.98], [3.86, 14.86, 36.51], [3.85, 18.21, 36.71], [1.35, 13.22, 34.86], [1.35, 16.49, 34.85], [3.86, 18.22, 33.25], [3.86, 14.86, 33.25], [1.35, 16.54, 31.59], [1.35, 13.18, 31.59], [3.81, 14.86, 30.11], [4.0, 18.21, 29.96], [1.43, 13.24, 28.4], [1.33, 16.54, 28.38], [3.74, 17.99, 26.61], [4.21, 14.8, 27.01]], "relaxed_positions_A": [[0.01, 3.82, 6.82], [2.46, 1.13, 7.0], [1.2, 2.53, 7.75], [3.79, 20.1, 7.93], [2.72, 3.43, 8.62], [0.08, 1.29, 8.87], [0.11, 3.79, 9.41], [2.74, 0.84, 9.75], [3.82, 2.52, 10.34], [1.18, 20.12, 10.67], [2.18, 3.27, 11.24], [4.83, 1.26, 11.66], [4.82, 3.77, 11.97], [2.15, 0.69, 12.45], [1.17, 2.52, 12.97], [3.85, 0.0, 13.31], [2.87, 3.21, 13.83], [0.2, 1.26, 14.37], [0.2, 3.78, 14.53], [2.87, 0.69, 15.07], [3.85, 2.52, 15.58], [1.17, 0.0, 15.93], [2.15, 3.21, 16.44], [4.81, 1.26, 16.98], [4.81, 3.78, 17.14], [2.15, 0.69, 17.68], [1.17, 2.52, 18.2], [3.85, 0.0, 18.54], [2.87, 3.21, 19.06], [0.22, 1.24, 19.54], [0.23, 3.77, 19.78], [2.86, 0.74, 20.29], [3.93, 2.47, 20.8], [1.22, 20.11, 21.18], [2.49, 3.51, 21.82], [4.98, 1.27, 22.09], [0.04, 3.73, 22.4], [2.35, 0.91, 22.91], [1.32, 2.52, 23.52], [3.87, 0.13, 23.87], [2.61, 3.69, 24.59], [0.02, 1.62, 24.63], [0.01, 8.85, 6.82], [2.46, 6.16, 7.0], [1.2, 7.57, 7.75], [3.79, 4.99, 7.93], [2.72, 8.47, 8.62], [0.08, 6.32, 8.87], [0.11, 8.83, 9.41], [2.74, 5.88, 9.75], [3.82, 7.55, 10.34], [1.18, 5.01, 10.67], [2.18, 8.31, 11.24], [4.83, 6.3, 11.66], [4.82, 8.81, 11.97], [2.15, 5.73, 12.45], [1.17, 7.56, 12.97], [3.85, 5.04, 13.31], [2.87, 8.25, 13.83], [0.2, 6.3, 14.37], [0.2, 8.82, 14.53], [2.87, 5.73, 15.07], [3.85, 7.56, 15.58], [1.17, 5.04, 15.93], [2.15, 8.25, 16.44], [4.81, 6.3, 16.98], [4.81, 8.82, 17.14], [2.15, 5.73, 17.68], [1.17, 7.56, 18.2], [3.85, 5.04, 18.54], [2.87, 8.25, 19.06], [0.2, 6.3, 19.55], [0.17, 8.83, 19.82], [2.85, 5.79, 20.26], [3.78, 7.6, 20.83], [1.16, 5.11, 21.11], [2.17, 8.34, 21.71], [4.74, 6.27, 22.08], [4.81, 8.75, 22.57], [2.05, 5.91, 22.87], [0.9, 7.36, 23.69], [3.64, 4.85, 23.32], [2.36, 8.43, 24.38], [4.79, 5.72, 24.67], [0.01, 13.89, 6.82], [2.46, 11.2, 7.0], [1.2, 12.61, 7.75], [3.79, 10.03, 7.93], [2.72, 13.51, 8.62], [0.08, 11.36, 8.87], [0.11, 13.87, 9.41], [2.74, 10.92, 9.75], [3.82, 12.59, 10.34], [1.18, 10.05, 10.67], [2.18, 13.34, 11.24], [4.83, 11.33, 11.66], [4.82, 13.85, 11.97], [2.15, 10.77, 12.45], [1.17, 12.6, 12.97], [3.85, 10.08, 13.31], [2.87, 13.29, 13.83], [0.2, 11.34, 14.37], [0.2, 13.85, 14.53], [2.87, 10.77, 15.07], [3.85, 12.6, 15.58], [1.17, 10.08, 15.93], [2.15, 13.29, 16.44], [4.81, 11.34, 16.98], [4.81, 13.85, 17.14], [2.15, 10.77, 17.68], [1.17, 12.6, 18.2], [3.85, 10.08, 18.54], [2.87, 13.29, 19.06], [0.18, 11.34, 19.54], [0.17, 13.86, 19.87], [2.83, 10.8, 20.29], [3.82, 12.55, 20.85], [1.18, 10.06, 21.19], [2.18, 13.31, 21.76], [4.86, 11.33, 22.11], [4.88, 13.91, 22.69], [2.18, 10.84, 22.99], [1.15, 12.49, 23.55], [3.7, 9.85, 23.82], [2.58, 13.47, 24.5], [4.84, 11.35, 24.68], [0.01, 18.93, 6.82], [2.46, 16.24, 7.0], [1.2, 17.64, 7.75], [3.79, 15.06, 7.93], [2.72, 18.55, 8.62], [0.08, 16.4, 8.87], [0.11, 18.9, 9.41], [2.74, 15.96, 9.75], [3.82, 17.63, 10.34], [1.18, 15.08, 10.67], [2.18, 18.38, 11.24], [4.83, 16.37, 11.66], [4.82, 18.88, 11.97], [2.15, 15.81, 12.45], [1.17, 17.63, 12.97], [3.85, 15.11, 13.31], [2.87, 18.32, 13.83], [0.2, 16.37, 14.37], [0.2, 18.89, 14.53], [2.87, 15.81, 15.07], [3.85, 17.63, 15.58], [1.17, 15.11, 15.93], [2.15, 18.32, 16.44], [4.81, 16.37, 16.98], [4.81, 18.89, 17.14], [2.15, 15.81, 17.68], [1.17, 17.63, 18.2], [3.85, 15.11, 18.54], [2.87, 18.32, 19.06], [0.19, 16.36, 19.54], [0.19, 18.89, 19.86], [2.84, 15.83, 20.33], [3.86, 17.58, 20.84], [1.2, 15.07, 21.22], [2.27, 18.4, 21.76], [4.96, 16.43, 22.1], [4.97, 19.0, 22.7], [2.25, 15.88, 23.06], [1.23, 17.58, 23.52], [3.8, 15.04, 23.97], [2.63, 18.65, 24.51], [4.8, 16.8, 24.68], [1.4, 10.0, 38.01], [1.39, 6.19, 38.02], [3.91, 8.1, 36.56], [3.91, 11.46, 36.75], [1.41, 6.46, 34.9], [1.4, 9.74, 34.89], [3.91, 11.46, 33.29], [3.91, 8.1, 33.29], [1.4, 9.78, 31.63], [1.4, 6.42, 31.63], [3.9, 8.12, 29.91], [4.26, 11.45, 30.04], [1.43, 6.56, 28.12], [1.53, 9.74, 28.12], [3.98, 11.68, 26.82], [4.38, 8.35, 26.5], [1.4, 3.28, 38.01], [1.39, 19.62, 38.02], [3.91, 1.39, 36.56], [3.91, 4.74, 36.75], [1.41, 19.89, 34.9], [1.4, 3.02, 34.89], [3.91, 4.74, 33.29], [3.91, 1.39, 33.29], [1.4, 3.07, 31.63], [1.4, 19.86, 31.63], [3.86, 1.37, 30.02], [3.86, 4.76, 29.98], [1.14, 19.92, 28.13], [1.32, 3.06, 28.36], [3.87, 4.68, 26.72], [3.5, 1.13, 26.76], [1.4, 16.72, 38.01], [1.39, 12.91, 38.02], [3.91, 14.82, 36.56], [3.91, 18.18, 36.75], [1.41, 13.18, 34.9], [1.4, 16.45, 34.89], [3.91, 18.18, 33.29], [3.91, 14.82, 33.29], [1.4, 16.5, 31.63], [1.4, 13.14, 31.63], [3.84, 14.83, 30.06], [4.13, 18.17, 30.0], [1.46, 13.19, 28.42], [1.39, 16.51, 28.34], [3.72, 17.98, 26.61], [4.53, 14.79, 26.86]], "largest_force_eV_per_A": 0.038}, "notes_on_the_results": {"warnings": ["HfO₂'s bare levels, and so the dipole, are those of its partly filled plane, and may be far from a real surface's. So may the line-up, where the crystals hardly bond."]}, "run_times": ["structure search with the learned potential PET-MAD and D3 (216 atoms): 690 s on 16 vCPUs (AMD EPYC).", "r²SCAN+rVV10 potentials and edges of a bulk crystal in our DFT code (12 atoms): 10 s on 16 vCPUs (Intel Xeon).", "HSE06 band edges of a bulk crystal in our DFT code (12 atoms): 11 s on 16 vCPUs (AMD EPYC).", "r²SCAN+rVV10 relaxation of a slab in our DFT code, 6 runs (48 to 216 atoms): 59 to 2,510 s each on 16 vCPUs (AMD EPYC, Intel Xeon).", "r²SCAN+rVV10 single point of a slab in our DFT code, 3 runs (216 atoms): 257 to 533 s each on 60 vCPUs (AMD EPYC, Intel Xeon).", "r²SCAN+rVV10 single point of a slab in our DFT code, 4 runs (48 to 168 atoms): 40 to 285 s each on 16 vCPUs (AMD EPYC, Intel Xeon).", "r²SCAN+rVV10 relaxation of a slab in our DFT code (216 atoms): 1,269 s on 60 vCPUs (AMD EPYC).", "r²SCAN+rVV10 relaxation of a slab in our DFT code, with no result as it stopped with an error, 2 runs: 836 to 968 s each on 16 vCPUs (AMD EPYC, Intel Xeon)."]}